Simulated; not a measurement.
{"series": "Adsorption of MeCHO on TiN(111)", "what_changes": "how the surface is ended", "about": "These values are gathered from the members' own records, and the series may have further members that aren't given here. A pair of members is compared in the methods that have both. The methods disagree on it if two put it in opposite orders, each by more than any stated margin, and it's otherwise too close to tell if one is within that margin. Signs are counted likewise. A percentage is null where the mean size is within the margin. Agreement between methods doesn't show that they're right.", "quantities": [{"quantity": "adsorption energy, in eV", "methods_and_checks": ["Plane-wave PAW DFT, with one adsorbate in a periodic slab's cell. A learned potential proposed the poses, r²SCAN+rVV10 relaxed the best, and the other functionals took its lowest structure, which they relaxed again on metals and left as it was elsewhere, so another form may be lower in them. Each value is for the lowest structure found in which the adsorbate stays whole, counted from the clean slab and the free adsorbate, and is negative for binding. A member that reacted in every start, or in effect in its lowest structure, is missing. Reactions weren't searched for and no barrier was calculated, so a member with no remark on a lower product may be only metastable too. Members can also differ in their cell, as each one's coverage shows, and unlike surfaces in their slab's thickness and in how fully they're ended."], "members": [{"member": "TiN(111), with a full layer of NH in the places of the next N", "note": "1.1 per nm²; no bond to the surface; its class is unchecked against measurements", "r²SCAN+rVV10": -0.34, "rev-vdW-DF2": -0.28, "vdW-DF2": -0.3}, {"member": "TiN(111), with a full layer of O in the places of the next N", "note": "1.1 per nm²; O bonded to the surface's Ti at 1.95 Å, with 3 Ti–N bonds of the slab opened; its class is unchecked against measurements", "r²SCAN+rVV10": -0.64, "rev-vdW-DF2": -0.56, "vdW-DF2": -1.2}, {"member": "TiN(111), with a full layer of O in the places of the next N, and H on one O in three", "note": "1.1 per nm²; hydrogen-bonded; its class is unchecked against measurements", "r²SCAN+rVV10": -0.63, "rev-vdW-DF2": -0.57, "vdW-DF2": -0.54}], "agreement": {"margin": 0.05, "all methods": {"on_each_member's_sign": {"agree": 3, "disagree": 0}, "on_each_pair's_order": {"agree": 2, "disagree": 0, "too_close_to_tell": 1}}, "rev-vdW-DF2 against r²SCAN+rVV10": {"on_each_member's_sign": {"agree": 3, "disagree": 0}, "on_each_pair's_order": {"agree": 2, "disagree": 0, "too_close_to_tell": 1}, "mean_difference": 0.0667, "mean_absolute_difference_as_percent_of_the_mean_size": 12.4, "mean_absolute_difference_in_changes_between_members_as_percent_of_their_mean_size": 6.7}, "vdW-DF2 against r²SCAN+rVV10": {"on_each_member's_sign": {"agree": 3, "disagree": 0}, "on_each_pair's_order": {"agree": 2, "disagree": 0, "too_close_to_tell": 1}, "mean_difference": -0.143, "mean_absolute_difference_as_percent_of_the_mean_size": 42.9, "mean_absolute_difference_in_changes_between_members_as_percent_of_their_mean_size": 216.7}}}]}